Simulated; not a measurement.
{"series": "Adsorption of the compounds MCl3 on Ru(0001), with a full layer of H in fcc hollows", "what_changes": "the central atom M", "about": "These values are gathered from the members' own records, and the series may have further members that aren't given here. A pair of members is compared in the methods that have both. The methods disagree on it if two put it in opposite orders, each by more than any stated margin, and it's otherwise too close to tell if one is within that margin. Signs are counted likewise. A percentage is null where the mean size is within the margin. Agreement between methods doesn't show that they're right.", "quantities": [{"quantity": "adsorption energy, in eV", "methods_and_checks": ["Plane-wave PAW DFT, with one adsorbate in a periodic slab's cell. A learned potential proposed the poses, r²SCAN+rVV10 relaxed the best, and the other functionals took its lowest structure, which they relaxed again on metals and left as it was elsewhere, so another form may be lower in them. Each value is for the lowest structure found in which the adsorbate stays whole, counted from the clean slab and the free adsorbate, and is negative for binding. A member that reacted in every start, or in effect in its lowest structure, is missing. Reactions weren't searched for and no barrier was calculated, so a member with no remark on a lower product may be only metastable too. Members can also differ in their cell, as each one's coverage shows, and unlike surfaces in their slab's thickness and in how fully they're ended."], "members": [{"member": "BCl3", "note": "1.0 per nm²; no bond to the surface; its class is unchecked against measurements", "r²SCAN+rVV10": -0.41, "rev-vdW-DF2": -0.35, "vdW-DF2": -0.35}, {"member": "AlCl3", "note": "1.0 per nm²; Al bonded to the surface's Ru at 2.78 Å; counted from the monomer, though its vapour can be largely dimers; its class is unchecked against measurements", "r²SCAN+rVV10": -0.75, "rev-vdW-DF2": -0.6, "vdW-DF2": -0.42}, {"member": "PCl3", "note": "1.0 per nm²; P bonded to the surface's Ru at 2.23 Å; its class is unchecked against measurements", "r²SCAN+rVV10": -0.8, "rev-vdW-DF2": -0.57, "vdW-DF2": -0.15}, {"member": "GaCl3", "note": "1.0 per nm²; Ga bonded to the surface's Ru at 2.74 Å; counted from the monomer, though its vapour can be largely dimers; its class is unchecked against measurements", "r²SCAN+rVV10": -0.76, "rev-vdW-DF2": -0.58, "vdW-DF2": -0.44}, {"member": "InCl3", "note": "1.0 per nm²; In bonded to the surface's Ru at 2.90 Å; counted from the monomer, though its vapour can be largely dimers; its class is unchecked against measurements", "r²SCAN+rVV10": -1.06, "rev-vdW-DF2": -0.83, "vdW-DF2": -0.66}], "agreement": {"margin": 0.05, "all methods": {"on_each_member's_sign": {"agree": 5, "disagree": 0}, "on_each_pair's_order": {"agree": 6, "disagree": 1, "too_close_to_tell": 3}}, "rev-vdW-DF2 against r²SCAN+rVV10": {"on_each_member's_sign": {"agree": 5, "disagree": 0}, "on_each_pair's_order": {"agree": 7, "disagree": 0, "too_close_to_tell": 3}, "mean_difference": 0.17, "mean_absolute_difference_as_percent_of_the_mean_size": 22.5, "mean_absolute_difference_in_changes_between_members_as_percent_of_their_mean_size": 31.1}, "vdW-DF2 against r²SCAN+rVV10": {"on_each_member's_sign": {"agree": 5, "disagree": 0}, "on_each_pair's_order": {"agree": 6, "disagree": 1, "too_close_to_tell": 3}, "mean_difference": 0.352, "mean_absolute_difference_as_percent_of_the_mean_size": 46.6, "mean_absolute_difference_in_changes_between_members_as_percent_of_their_mean_size": 93.3}}}]}